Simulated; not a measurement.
{"material": "P2₁/c BaO₂H₂(001) on R3m GeTe(11-20)", "family": "junctions of semiconductors and insulators", "design": {"substrate": "GeTe", "film": "BaO2H2", "fit": 1}, "method": "One abrupt interface between two stoichiometric slabs in vacuum, at 0 K, with the film strained to the substrate. Indices are on the axes of each space group's standard setting. Each crystal was relaxed beforehand in r²SCAN+rVV10 in VASP. The learned potential PET-MAD ranked its faces and endings, and with D3 chose the arrangement, and but for magnetic metals and some other magnets set the film's thinning and inner displacements and each slab's far face, which DFT holds as they are. r²SCAN+rVV10 in our DFT code (PAW, 480 eV, dipole correction) relaxed up to 6 Å on each side of the interface, and the same atoms of each slab alone, for up to three pairs of endings. The values are those of the pair with the highest work of separation less the cost of its two cuts, which is the potential's less what the bare slabs gain in DFT. Band edges are those of the unstrained bulk crystals in HSE06, plus any spin–orbit shift, lined up by the atoms' potentials in each slab's middle, and followed to the interface along any field there. The spin–orbit shifts of GeTe are HSE06's own, on that build. They're how far the whole zone's edges move, against the mean potential, when the coupling is turned on. The spin–orbit shifts of BaO₂H₂ are from r²SCAN in VASP.", "check_against_measurements": {"summary": "The valence offsets were compared with published measurements on 103 pairs, whatever face was measured, and the conduction offsets on 40, many of them derived from measured gaps. They were 0.91 and 0.93 eV off (root mean square). Half of the valence offsets were within 0.38 eV, but 19 missed by over 1 eV, and the worst by 3.9 eV. Sorted afterwards, those with a face that is said to be made neutral by a partly filled plane, or with a warning of a field, did no better than predicting no change, and those with a gap of over 6 eV were about 1.2 eV off. The work and the dipole are unchecked. About a fifth of the library was added after this comparison: most of its magnets, ordered alloys and semimetals, every crystal of over 24 atoms, and those with Pr, Nd or a noble gas.", "properties": {"valence offset": {"bar": "missed, with a mean error in a change of 0.92 eV, against a bar of 0.35 and 1.76 for predicting no change", "least_change_taken_as_resolved": "0.95 eV"}, "conduction offset": {"bar": "missed, with a mean error in a change of 0.70 eV, against a bar of 0.35 and 1.42 for predicting no change", "least_change_taken_as_resolved": "0.95 eV"}}}, "known_limit": "Our DFT code often warns that a k-mesh, which is shifted off Γ, lacks the crystal's symmetry. For 107 bulk crystals with that warning, the HSE06 gaps were within 0.1 eV of VASP's. Its effect on the slabs is untested.", "warnings": ["Only those faces of BaO₂H₂ that have small cells were tried, so it may have one of lower energy.", "Nothing tests how far the two crystals would react in time, or whether this interface could be grown. Other faces, endings or oxygen contents can give very different values."], "caution": "Some of these results are doubtful; see the notes after them.", "substrate": {"formula": "GeTe", "space_group": "R3m", "lattice_lengths_A": [4.177, 4.177, 10.751], "face": "(11-20)", "cells_in_the_ending": 1, "outer_planes_before_relaxing": "GeTe, GeTe at 2.1 Å", "on_the_relaxed_bare_face": "each element's outermost atom lies at a depth of 0.0 Å for Te and 0.2 Å for Ge", "hse06_gap_eV": 0.6, "r2scan_rvv10_gap_without_spin_orbit_coupling_eV": 0.55, "spin_orbit_coupling_included": true, "bare_ionisation_energy_eV": 4.66, "bare_electron_affinity_eV": 4.06}, "film": {"formula": "BaO2H2", "space_group": "P2_1/c", "lattice_lengths_A": [6.698, 7.79, 10.963], "face": "(001)", "cells_in_the_ending": 1, "outer_planes_before_relaxing": "BaO, BaO₂H₃ at 0.7 Å, O at 0.9 Å, H at 1.5 Å", "on_the_relaxed_bare_face": "each element's outermost atom lies at a depth of 0.0 Å for H, 0.9 Å for O and 2.3 Å for Ba", "note": "The lattice lengths are the unstrained crystal's, and the bare levels the strained film's.", "hse06_gap_eV": 6.48, "r2scan_rvv10_gap_without_spin_orbit_coupling_eV": 5.38, "spin_orbit_coupling_included": true, "bare_ionisation_energy_eV": 5.73, "bare_electron_affinity_eV": -0.75}, "fit": "3 cells of BaO₂H₂(001) on 6 of GeTe(11-20), with [010] along [1-102], in 155.6 Å² and 372 atoms; the film is strained by +2.8% and −3.4% in the plane and +0.6% along its normal", "values": {"valence_offset_eV": -2.2, "conduction_offset_eV": 3.68, "work_of_separation_J_per_m2": 0.47, "shortest_distance_across_A": 1.75, "interface_dipole_eV": -1.12, "alignment": "straddling (type I), with the lower conduction edge in GeTe and the higher valence edge in GeTe"}, "standard_errors": {}, "definitions": {"valence_offset_eV": "The film's valence edge less the substrate's.", "conduction_offset_eV": "The film's conduction edge less the substrate's.", "work_of_separation_J_per_m2": "The energy to part the interface into two relaxed slabs, with the film still strained.", "shortest_distance_across_A": "The shortest distance between an atom of the substrate and one of the film.", "interface_dipole_eV": "How far joining raises the film's levels against the substrate's, from where a common vacuum level puts them."}, "search": ["the learned potential PET-MAD, with D3's dispersion, relaxed 32 placings, and has a work of separation of 0.53 J/m² for this one", "GeTe ends, before relaxing and in one cell of its face, in GeTe, GeTe at 2.1 Å", "BaO₂H₂ ends, before relaxing and in one cell of its face, in BaO, BaO₂H₃ at 0.7 Å, O at 0.9 Å, H at 1.5 Å"], "other_endings": [], "bonding": "shortest distance across 1.75 Å (O–Ge, the film's atom first); contacts within 1.17 times their covalent radii and 0.7 Å of both atoms' shortest: O–Ge 0.6 per nm² at 1.75 Å, Ba–Ge 1.3 per nm² at 3.49–3.69 Å, Ba–Te 3.9 per nm² at 3.57–4.01 Å", "structure": {"cell_A": [[4.6, 6.002, 0.0], [-16.716, 12.004, 0.0], [0.0, 0.0, 56.0]], "symbols": "Ge Te Ge Te Ge Te Ge Te Ge Te Ge Te Ge Te Ge Te Ge Te Ge Te Ge Te Ge Te Ge Te Ge Te Ge Te Ge Te Ge Te Ge Te Ge Te Ge Te Ge Te Ge Te Ge Te Ge Te Ge Te Ge Te Ge Te Ge Te Ge Te Ge Te Ge Te Ge Te Ge Te Ge Te Ge Te Ge Te Ge Te Ge Te Ge Te Ge Te Ge Te Ge Te Ge Te Ge Te Ge Te Ge Te Ge Te Ge Te Ge Te Ge Te Ge Te Ge Te Ge Te Ge Te Ge Te Ge Te Ge Te Ge Te Ge Te Ge Te Ge Te Ge Te Ge Te Ge Te Ge Te Ge Te Ba O H O H O Ba H O H H O H Ba O H O H O Ba Ba O H O H O Ba H O H H O H Ba O H O H O Ba Ba O H O H O Ba H O H H O H Ba O H O H O Ba Ba O H O H O Ba H O H H O H Ba O H O H O Ba Ba O H O H O Ba H O H H O H Ba O H O H O Ba Ba O H O H O Ba H O H H O H Ba O H O H O Ba Ba O H O H O Ba H O H H O H Ba O H O H O Ba Ba O H O H O Ba H O H H O H Ba O H O H O Ba Ba O H O H O Ba H O H H O H Ba O H O H O Ba Ba O H O H O Ba H O H H O H Ba O H O H O Ba Ba O H O H O Ba H O H H O H Ba O H O H O Ba Ba O H O H O Ba H O H H O H Ba O H O H O Ba", "substrate_atoms": 132, "positions_from_the_learned_potential_A": [[-12.7, 12.07, 7.73], [-8.29, 14.76, 7.46], [-10.32, 14.94, 9.34], [-14.91, 11.78, 9.53], [-12.48, 12.08, 11.8], [-8.25, 14.8, 11.72], [-10.12, 14.99, 13.79], [-14.86, 11.8, 13.79], [-12.42, 11.99, 15.87], [-8.24, 14.8, 15.87], [-10.12, 14.99, 17.96], [-14.86, 11.8, 17.96], [-12.42, 11.99, 20.05], [-8.24, 14.8, 20.05], [-10.12, 14.99, 22.14], [-14.86, 11.8, 22.14], [-12.54, 12.03, 24.08], [-8.26, 14.76, 24.23], [-10.28, 14.9, 26.54], [-14.87, 11.75, 26.46], [-12.65, 12.0, 28.27], [-8.23, 14.65, 28.41], [-4.06, 12.07, 7.73], [-4.25, 8.76, 7.46], [-6.28, 8.94, 9.34], [-6.27, 11.78, 9.53], [-8.44, 6.08, 11.8], [-4.22, 8.8, 11.72], [-6.08, 8.99, 13.79], [-6.22, 11.8, 13.79], [-3.78, 11.99, 15.87], [-4.21, 8.8, 15.87], [-6.08, 8.99, 17.96], [-6.22, 11.8, 17.96], [-3.78, 11.99, 20.05], [-4.21, 8.8, 20.05], [-6.08, 8.99, 22.14], [-6.22, 11.8, 22.14], [-3.86, 12.02, 24.08], [-4.24, 8.75, 24.21], [-6.31, 8.83, 26.41], [-6.25, 11.72, 26.32], [-4.02, 12.0, 28.12], [-4.31, 8.73, 28.29], [-8.38, 12.07, 7.73], [-8.57, 8.76, 7.46], [-10.6, 8.94, 9.34], [-10.59, 11.78, 9.53], [-8.16, 12.08, 11.8], [-8.54, 8.8, 11.72], [-10.4, 8.99, 13.79], [-10.54, 11.8, 13.79], [-8.1, 11.99, 15.87], [-8.53, 8.8, 15.87], [-10.4, 8.99, 17.96], [-10.54, 11.8, 17.96], [-8.1, 11.99, 20.05], [-8.53, 8.8, 20.05], [-10.4, 8.99, 22.14], [-10.54, 11.8, 22.14], [-8.18, 12.04, 24.08], [-8.54, 8.76, 24.2], [-10.56, 8.84, 26.54], [-10.61, 11.71, 26.4], [-8.36, 11.93, 28.04], [-8.54, 8.72, 28.44], [-4.34, 6.07, 7.73], [0.07, 8.76, 7.46], [-1.96, 8.94, 9.34], [-6.56, 5.78, 9.53], [-4.13, 6.08, 11.8], [0.1, 8.8, 11.72], [-1.76, 8.99, 13.79], [-6.51, 5.79, 13.79], [-4.06, 5.99, 15.87], [0.11, 8.8, 15.87], [-1.76, 8.99, 17.96], [-6.51, 5.79, 17.96], [-4.06, 5.99, 20.05], [0.11, 8.8, 20.05], [-1.76, 8.99, 22.14], [-6.51, 5.79, 22.14], [-4.1, 5.98, 24.19], [0.1, 8.77, 24.23], [-1.93, 8.8, 26.47], [-6.57, 5.73, 26.3], [-4.37, 5.94, 28.09], [0.03, 8.81, 28.41], [4.3, 6.07, 7.73], [-12.61, 14.76, 7.46], [2.08, 2.94, 9.34], [2.08, 5.78, 9.53], [-0.09, 0.08, 11.8], [-12.57, 14.8, 11.72], [2.28, 2.99, 13.79], [2.13, 5.79, 13.79], [4.58, 5.99, 15.87], [-12.56, 14.8, 15.87], [2.28, 2.99, 17.96], [2.13, 5.79, 17.96], [4.58, 5.99, 20.05], [-12.56, 14.8, 20.05], [2.28, 2.99, 22.14], [2.13, 5.79, 22.14], [4.46, 6.05, 24.15], [-12.58, 14.77, 24.26], [2.19, 2.97, 26.51], [2.23, 5.78, 26.47], [4.37, 6.07, 28.23], [-12.55, 14.69, 28.46], [-0.02, 6.07, 7.73], [-0.21, 2.76, 7.46], [-2.24, 2.94, 9.34], [-2.24, 5.78, 9.53], [0.19, 6.08, 11.8], [-0.18, 2.79, 11.72], [-2.04, 2.99, 13.79], [-2.19, 5.79, 13.79], [0.26, 5.99, 15.87], [-0.17, 2.79, 15.87], [-2.04, 2.99, 17.96], [-2.19, 5.79, 17.96], [0.26, 5.99, 20.05], [-0.17, 2.79, 20.05], [-2.04, 2.99, 22.14], [-2.19, 5.79, 22.14], [0.2, 6.05, 24.17], [-0.21, 2.77, 24.25], [-2.22, 2.94, 26.55], [-2.3, 5.77, 26.34], [0.47, 6.01, 28.84], [-0.26, 2.74, 28.56], [-2.97, 4.44, 48.26], [-16.5, 12.23, 47.91], [2.1, 7.68, 48.05], [-0.86, 2.97, 48.07], [-0.46, 2.09, 48.21], [1.29, 7.35, 47.63], [1.14, 4.61, 47.68], [3.98, 6.17, 47.43], [-13.5, 15.0, 48.08], [-1.62, 7.42, 48.54], [2.26, 6.48, 46.47], [2.82, 5.86, 45.95], [-14.34, 14.75, 45.92], [-11.67, 16.19, 45.87], [-0.45, 5.46, 45.69], [-14.86, 12.87, 45.66], [-3.07, 4.14, 45.65], [-1.36, 5.14, 45.69], [1.53, 2.84, 45.46], [-1.06, 2.37, 45.14], [1.5, 5.14, 43.78], [1.19, 7.72, 43.62], [4.21, 5.66, 43.24], [-12.9, 15.84, 43.25], [-0.82, 7.61, 43.19], [-0.14, 0.6, 43.12], [-14.11, 13.43, 43.14], [0.99, 8.39, 42.94], [-0.73, 3.85, 42.9], [-0.04, 3.43, 42.33], [-15.72, 11.87, 41.94], [-3.88, 3.45, 41.37], [-1.01, 4.91, 41.33], [-1.65, 1.87, 41.13], [1.09, 2.7, 41.15], [0.8, 5.7, 41.08], [1.74, 5.45, 41.03], [1.34, 3.64, 41.03], [-1.18, 5.6, 40.67], [-12.64, 16.18, 40.44], [-14.68, 12.98, 39.18], [-0.57, 0.53, 38.96], [1.32, 8.29, 38.61], [-1.54, 3.18, 38.59], [-1.11, 2.3, 38.57], [0.52, 7.76, 38.48], [0.45, 4.98, 38.5], [3.33, 6.44, 38.3], [-13.99, 15.42, 38.24], [-13.42, 14.86, 37.67], [1.59, 6.92, 37.3], [2.16, 6.36, 36.73], [1.55, 3.35, 36.68], [-12.28, 16.81, 36.47], [-1.2, 6.02, 36.49], [-15.32, 13.49, 36.4], [-14.89, 12.61, 36.39], [-2.0, 5.49, 36.36], [0.76, 3.24, 36.11], [-1.78, 2.81, 35.71], [0.77, 5.54, 34.54], [0.52, 8.24, 34.26], [3.49, 6.2, 33.81], [3.16, 4.53, 34.19], [-13.19, 15.68, 33.86], [-1.14, 1.13, 33.51], [-15.05, 13.43, 33.64], [-0.01, 8.74, 33.62], [-1.59, 4.34, 33.36], [-0.74, 3.95, 33.03], [-15.34, 12.52, 30.69], [-15.42, 11.9, 31.42], [-1.14, 5.53, 32.41], [-2.58, 2.41, 31.69], [0.82, 3.67, 32.34], [0.02, 5.94, 31.4], [1.53, 6.14, 30.24], [0.58, 3.53, 31.42], [-0.74, 6.3, 31.89], [3.44, 4.7, 31.45], [-14.11, 12.44, 48.26], [-10.93, 8.23, 47.91], [-9.04, 15.69, 48.05], [-12.0, 10.98, 48.07], [-11.6, 10.09, 48.21], [-9.85, 15.35, 47.63], [-10.0, 12.61, 47.68], [-7.17, 14.17, 47.43], [-7.92, 11.0, 48.08], [-12.77, 15.43, 48.54], [-8.89, 14.49, 46.47], [-8.32, 13.86, 45.95], [-8.77, 10.74, 45.92], [-6.1, 12.19, 45.87], [-11.59, 13.47, 45.69], [-9.29, 8.87, 45.66], [-14.21, 12.14, 45.65], [-12.51, 13.14, 45.69], [-9.61, 10.84, 45.46], [-12.21, 10.37, 45.14], [-9.65, 13.14, 43.78], [-9.96, 15.72, 43.62], [-6.93, 13.67, 43.24], [-7.33, 11.84, 43.25], [-11.97, 15.61, 43.19], [-11.28, 8.6, 43.12], [-8.54, 9.43, 43.14], [-10.15, 16.39, 42.94], [-11.88, 11.85, 42.9], [-11.19, 11.43, 42.33], [-10.15, 7.87, 41.94], [-15.03, 11.46, 41.37], [-12.15, 12.91, 41.33], [-12.8, 9.87, 41.13], [-10.06, 10.7, 41.15], [-10.34, 13.7, 41.08], [-9.4, 13.46, 41.03], [-9.81, 11.64, 41.03], [-12.33, 13.61, 40.67], [-7.07, 12.17, 40.44], [-9.1, 8.97, 39.18], [-11.71, 8.54, 38.96], [-9.82, 16.29, 38.61], [-12.68, 11.18, 38.59], [-12.26, 10.3, 38.57], [-10.62, 15.76, 38.48], [-10.69, 12.98, 38.5], [-7.82, 14.44, 38.3], [-8.42, 11.42, 38.24], [-7.85, 10.86, 37.67], [-9.55, 14.93, 37.3], [-8.98, 14.36, 36.73], [-9.59, 11.35, 36.68], [-6.7, 12.81, 36.47], [-12.34, 14.02, 36.49], [-9.75, 9.49, 36.4], [-9.32, 8.61, 36.39], [-13.15, 13.49, 36.36], [-10.35, 11.22, 36.09], [-12.93, 10.81, 35.83], [-10.32, 13.62, 34.52], [-10.48, 16.41, 34.23], [-7.58, 14.03, 33.9], [-7.96, 12.26, 34.1], [-7.53, 11.41, 33.93], [-12.22, 9.0, 33.96], [-9.65, 9.53, 33.72], [-11.29, 16.28, 33.72], [-12.53, 12.17, 33.61], [-11.76, 11.81, 33.1], [-10.15, 8.24, 30.82], [-10.25, 7.69, 31.6], [-12.52, 13.65, 32.79], [-13.33, 10.27, 31.84], [-10.65, 11.17, 31.97], [-10.79, 14.16, 31.66], [-9.86, 13.91, 31.75], [-10.63, 12.09, 31.63], [-12.63, 14.59, 32.54], [-7.9, 12.25, 31.43], [-8.54, 8.44, 48.26], [-5.36, 4.23, 47.91], [-3.47, 11.68, 48.05], [-6.43, 6.98, 48.07], [-6.03, 6.09, 48.21], [-4.28, 11.35, 47.63], [-4.43, 8.61, 47.68], [-1.59, 10.17, 47.43], [-2.35, 7.0, 48.08], [-7.19, 11.43, 48.54], [-3.32, 10.49, 46.47], [-2.75, 9.86, 45.95], [-3.2, 6.74, 45.92], [-0.53, 8.19, 45.87], [-6.02, 9.47, 45.69], [-3.72, 4.86, 45.66], [-8.64, 8.14, 45.65], [-6.94, 9.14, 45.69], [-4.04, 6.84, 45.46], [-6.64, 6.37, 45.14], [-4.08, 9.14, 43.78], [-4.38, 11.72, 43.62], [-1.36, 9.66, 43.24], [-1.76, 7.84, 43.25], [-6.39, 11.61, 43.19], [-5.71, 4.6, 43.12], [-2.96, 5.42, 43.14], [-4.58, 12.39, 42.94], [-6.31, 7.85, 42.9], [-5.62, 7.43, 42.33], [-4.57, 3.87, 41.94], [-9.45, 7.45, 41.37], [-6.58, 8.91, 41.33], [-7.22, 5.87, 41.13], [-4.48, 6.7, 41.15], [-4.77, 9.7, 41.08], [-3.83, 9.46, 41.03], [-4.24, 7.64, 41.03], [-6.75, 9.6, 40.67], [-1.5, 8.17, 40.44], [-3.53, 4.97, 39.18], [-6.14, 4.53, 38.96], [-4.25, 12.29, 38.61], [-7.11, 7.18, 38.59], [-6.68, 6.3, 38.57], [-5.05, 11.76, 38.48], [-5.12, 8.98, 38.5], [-2.24, 10.44, 38.3], [-2.84, 7.42, 38.24], [-2.28, 6.86, 37.67], [-3.98, 10.93, 37.3], [-3.41, 10.36, 36.73], [-4.02, 7.35, 36.68], [-1.13, 8.81, 36.47], [-6.77, 10.02, 36.49], [-4.18, 5.48, 36.4], [-3.75, 4.61, 36.39], [-7.58, 9.49, 36.36], [-4.77, 7.23, 36.08], [-7.31, 6.83, 35.78], [-4.69, 9.68, 34.52], [-4.82, 12.5, 34.19], [-1.98, 9.97, 33.8], [-2.54, 7.99, 33.84], [-1.66, 7.61, 33.93], [-6.64, 4.91, 34.05], [-4.07, 5.67, 33.81], [-5.67, 12.53, 33.72], [-6.24, 7.77, 33.47], [-5.65, 7.58, 32.7], [-4.85, 4.59, 31.43], [-4.76, 3.72, 31.87], [-6.87, 9.22, 32.78], [-7.9, 6.44, 31.9], [-4.74, 6.66, 31.45], [-5.13, 9.97, 31.55], [-4.21, 10.06, 31.85], [-4.95, 7.02, 30.58], [-7.28, 10.08, 32.5], [-2.41, 8.36, 31.22]], "relaxed_positions_A": [[-12.7, 12.07, 7.73], [-8.29, 14.76, 7.46], [-10.32, 14.94, 9.34], [-14.91, 11.78, 9.53], [-12.48, 12.08, 11.8], [-8.25, 14.8, 11.72], [-10.12, 14.99, 13.79], [-14.86, 11.8, 13.79], [-12.42, 11.99, 15.87], [-8.24, 14.8, 15.87], [-10.12, 14.99, 17.96], [-14.86, 11.8, 17.96], [-12.42, 11.99, 20.05], [-8.24, 14.8, 20.05], [-10.12, 14.99, 22.14], [-14.86, 11.8, 22.14], [-12.54, 12.08, 24.07], [-8.27, 14.8, 24.22], [-10.3, 14.96, 26.49], [-14.89, 11.82, 26.41], [-12.69, 12.09, 28.22], [-8.26, 14.71, 28.35], [-4.06, 12.07, 7.73], [-4.25, 8.76, 7.46], [-6.28, 8.94, 9.34], [-6.27, 11.78, 9.53], [-8.44, 6.08, 11.8], [-4.22, 8.8, 11.72], [-6.08, 8.99, 13.79], [-6.22, 11.8, 13.79], [-3.78, 11.99, 15.87], [-4.21, 8.8, 15.87], [-6.08, 8.99, 17.96], [-6.22, 11.8, 17.96], [-3.78, 11.99, 20.05], [-4.21, 8.8, 20.05], [-6.08, 8.99, 22.14], [-6.22, 11.8, 22.14], [-3.86, 12.07, 24.06], [-4.24, 8.79, 24.2], [-6.31, 8.87, 26.38], [-6.28, 11.79, 26.28], [-4.09, 12.06, 28.11], [-4.35, 8.75, 28.27], [-8.38, 12.07, 7.73], [-8.57, 8.76, 7.46], [-10.6, 8.94, 9.34], [-10.59, 11.78, 9.53], [-8.16, 12.08, 11.8], [-8.54, 8.8, 11.72], [-10.4, 8.99, 13.79], [-10.54, 11.8, 13.79], [-8.1, 11.99, 15.87], [-8.53, 8.8, 15.87], [-10.4, 8.99, 17.96], [-10.54, 11.8, 17.96], [-8.1, 11.99, 20.05], [-8.53, 8.8, 20.05], [-10.4, 8.99, 22.14], [-10.54, 11.8, 22.14], [-8.19, 12.09, 24.07], [-8.56, 8.8, 24.19], [-10.59, 8.9, 26.49], [-10.64, 11.79, 26.34], [-8.41, 12.03, 28.01], [-8.58, 8.74, 28.39], [-4.34, 6.07, 7.73], [0.07, 8.76, 7.46], [-1.96, 8.94, 9.34], [-6.56, 5.78, 9.53], [-4.13, 6.08, 11.8], [0.1, 8.8, 11.72], [-1.76, 8.99, 13.79], [-6.51, 5.79, 13.79], [-4.06, 5.99, 15.87], [0.11, 8.8, 15.87], [-1.76, 8.99, 17.96], [-6.51, 5.79, 17.96], [-4.06, 5.99, 20.05], [0.11, 8.8, 20.05], [-1.76, 8.99, 22.14], [-6.51, 5.79, 22.14], [-4.1, 6.03, 24.18], [0.09, 8.78, 24.23], [-1.94, 8.84, 26.48], [-6.63, 5.78, 26.29], [-4.4, 5.99, 28.08], [0.03, 8.85, 28.38], [4.3, 6.07, 7.73], [-12.61, 14.76, 7.46], [2.08, 2.94, 9.34], [2.08, 5.78, 9.53], [-0.09, 0.08, 11.8], [-12.57, 14.8, 11.72], [2.28, 2.99, 13.79], [2.13, 5.79, 13.79], [4.58, 5.99, 15.87], [-12.56, 14.8, 15.87], [2.28, 2.99, 17.96], [2.13, 5.79, 17.96], [4.58, 5.99, 20.05], [-12.56, 14.8, 20.05], [2.28, 2.99, 22.14], [2.13, 5.79, 22.14], [4.48, 6.1, 24.15], [-12.59, 14.8, 24.24], [2.16, 3.0, 26.48], [2.19, 5.82, 26.41], [4.32, 6.14, 28.2], [-12.59, 14.75, 28.41], [-0.02, 6.07, 7.73], [-0.21, 2.76, 7.46], [-2.24, 2.94, 9.34], [-2.24, 5.78, 9.53], [0.19, 6.08, 11.8], [-0.18, 2.79, 11.72], [-2.04, 2.99, 13.79], [-2.19, 5.79, 13.79], [0.26, 5.99, 15.87], [-0.17, 2.79, 15.87], [-2.04, 2.99, 17.96], [-2.19, 5.79, 17.96], [0.26, 5.99, 20.05], [-0.17, 2.79, 20.05], [-2.04, 2.99, 22.14], [-2.19, 5.79, 22.14], [0.21, 6.07, 24.17], [-0.2, 2.81, 24.24], [-2.3, 2.97, 26.54], [-2.31, 5.79, 26.32], [0.5, 6.04, 28.82], [-0.28, 2.81, 28.48], [-3.01, 4.45, 48.25], [-16.54, 12.23, 47.9], [2.06, 7.69, 48.04], [-0.89, 2.98, 48.06], [-0.5, 2.1, 48.2], [1.25, 7.36, 47.62], [1.1, 4.62, 47.67], [3.94, 6.18, 47.42], [-13.54, 15.01, 48.07], [-1.66, 7.43, 48.53], [2.22, 6.49, 46.46], [2.78, 5.87, 45.94], [-14.38, 14.75, 45.91], [-11.71, 16.2, 45.86], [-0.49, 5.47, 45.68], [-14.9, 12.87, 45.65], [-3.1, 4.15, 45.64], [-1.4, 5.14, 45.68], [1.49, 2.84, 45.44], [-1.1, 2.37, 45.13], [1.46, 5.15, 43.77], [1.15, 7.72, 43.61], [4.18, 5.67, 43.23], [-12.94, 15.85, 43.24], [-0.86, 7.61, 43.18], [-0.17, 0.61, 43.11], [-14.15, 13.43, 43.13], [0.95, 8.4, 42.93], [-0.77, 3.85, 42.89], [-0.08, 3.43, 42.32], [-15.76, 11.88, 41.93], [-3.92, 3.46, 41.36], [-1.05, 4.92, 41.32], [-1.69, 1.88, 41.12], [1.05, 2.7, 41.14], [0.76, 5.71, 41.07], [1.7, 5.46, 41.02], [1.3, 3.64, 41.02], [-1.22, 5.61, 40.66], [-12.68, 16.18, 40.43], [-14.72, 12.98, 39.17], [-0.61, 0.54, 38.95], [1.28, 8.3, 38.6], [-1.58, 3.18, 38.58], [-1.15, 2.31, 38.55], [0.48, 7.76, 38.47], [0.41, 4.98, 38.49], [3.29, 6.44, 38.29], [-14.03, 15.43, 38.23], [-13.46, 14.86, 37.66], [1.55, 6.93, 37.29], [2.12, 6.37, 36.72], [1.52, 3.35, 36.67], [-12.32, 16.82, 36.46], [-1.24, 6.03, 36.48], [-15.36, 13.49, 36.39], [-14.93, 12.62, 36.38], [-2.04, 5.49, 36.35], [0.73, 3.26, 36.08], [-1.82, 2.84, 35.75], [0.76, 5.54, 34.56], [0.53, 8.26, 34.24], [3.48, 6.19, 33.86], [3.11, 4.49, 34.19], [-13.18, 15.66, 33.88], [-1.16, 1.11, 33.53], [-15.03, 13.45, 33.63], [-0.09, 8.73, 33.65], [-1.59, 4.37, 33.31], [-0.75, 3.95, 32.99], [-15.31, 12.58, 30.64], [-15.43, 11.93, 31.36], [-1.07, 5.57, 32.38], [-2.67, 2.38, 31.79], [0.89, 3.67, 32.28], [0.12, 5.9, 31.37], [1.62, 6.18, 30.16], [0.57, 3.53, 31.38], [-0.6, 6.32, 31.89], [3.44, 4.73, 31.5], [-14.15, 12.45, 48.25], [-10.97, 8.23, 47.9], [-9.08, 15.69, 48.04], [-12.04, 10.98, 48.06], [-11.64, 10.1, 48.2], [-9.89, 15.36, 47.62], [-10.04, 12.62, 47.67], [-7.21, 14.18, 47.42], [-7.96, 11.0, 48.07], [-12.81, 15.43, 48.53], [-8.93, 14.49, 46.46], [-8.36, 13.87, 45.94], [-8.81, 10.75, 45.91], [-6.14, 12.2, 45.86], [-11.63, 13.47, 45.68], [-9.33, 8.87, 45.65], [-14.25, 12.15, 45.64], [-12.55, 13.15, 45.68], [-9.65, 10.85, 45.44], [-12.25, 10.38, 45.13], [-9.69, 13.15, 43.77], [-10.0, 15.73, 43.61], [-6.97, 13.67, 43.23], [-7.37, 11.85, 43.24], [-12.01, 15.62, 43.18], [-11.32, 8.61, 43.11], [-8.58, 9.43, 43.13], [-10.19, 16.4, 42.93], [-11.92, 11.85, 42.89], [-11.23, 11.43, 42.32], [-10.19, 7.88, 41.93], [-15.07, 11.46, 41.36], [-12.19, 12.92, 41.32], [-12.84, 9.88, 41.12], [-10.1, 10.71, 41.14], [-10.38, 13.71, 41.07], [-9.44, 13.46, 41.02], [-9.85, 11.65, 41.02], [-12.37, 13.61, 40.66], [-7.11, 12.18, 40.43], [-9.14, 8.98, 39.17], [-11.75, 8.54, 38.95], [-9.86, 16.3, 38.6], [-12.72, 11.19, 38.58], [-12.29, 10.31, 38.55], [-10.66, 15.77, 38.47], [-10.73, 12.99, 38.49], [-7.86, 14.44, 38.29], [-8.46, 11.43, 38.23], [-7.89, 10.86, 37.66], [-9.59, 14.93, 37.29], [-9.02, 14.37, 36.72], [-9.63, 11.36, 36.67], [-6.74, 12.81, 36.46], [-12.38, 14.03, 36.48], [-9.79, 9.49, 36.39], [-9.36, 8.61, 36.38], [-13.19, 13.5, 36.35], [-10.38, 11.25, 36.05], [-12.95, 10.82, 35.83], [-10.34, 13.63, 34.53], [-10.49, 16.46, 34.16], [-7.6, 14.02, 33.89], [-8.01, 12.24, 34.07], [-7.54, 11.4, 33.96], [-12.23, 8.99, 33.96], [-9.66, 9.52, 33.72], [-11.29, 16.19, 33.69], [-12.51, 12.15, 33.58], [-11.76, 11.8, 33.06], [-10.17, 8.26, 30.89], [-10.21, 7.62, 31.61], [-12.48, 13.66, 32.76], [-13.37, 10.26, 31.87], [-10.64, 11.09, 31.86], [-10.77, 14.13, 31.68], [-9.83, 13.86, 31.72], [-10.62, 12.0, 31.55], [-12.53, 14.61, 32.54], [-7.9, 12.2, 31.45], [-8.58, 8.45, 48.25], [-5.4, 4.23, 47.9], [-3.51, 11.69, 48.04], [-6.47, 6.98, 48.06], [-6.07, 6.1, 48.2], [-4.32, 11.36, 47.62], [-4.47, 8.62, 47.67], [-1.63, 10.18, 47.42], [-2.39, 7.0, 48.07], [-7.23, 11.43, 48.53], [-3.36, 10.49, 46.46], [-2.79, 9.87, 45.94], [-3.24, 6.75, 45.91], [-0.57, 8.2, 45.86], [-6.06, 9.47, 45.68], [-3.75, 4.87, 45.65], [-8.68, 8.15, 45.64], [-6.97, 9.15, 45.68], [-4.08, 6.84, 45.44], [-6.68, 6.37, 45.13], [-4.11, 9.15, 43.77], [-4.42, 11.72, 43.61], [-1.4, 9.67, 43.23], [-1.8, 7.85, 43.24], [-6.43, 11.61, 43.18], [-5.75, 4.61, 43.11], [-3.0, 5.43, 43.13], [-4.62, 12.4, 42.93], [-6.35, 7.85, 42.89], [-5.66, 7.43, 42.32], [-4.61, 3.88, 41.93], [-9.49, 7.46, 41.36], [-6.62, 8.92, 41.32], [-7.26, 5.88, 41.12], [-4.52, 6.71, 41.14], [-4.81, 9.71, 41.07], [-3.87, 9.46, 41.02], [-4.28, 7.65, 41.02], [-6.79, 9.61, 40.66], [-1.54, 8.18, 40.43], [-3.57, 4.98, 39.17], [-6.18, 4.54, 38.95], [-4.29, 12.3, 38.6], [-7.15, 7.19, 38.58], [-6.72, 6.31, 38.55], [-5.09, 11.77, 38.47], [-5.16, 8.99, 38.49], [-2.28, 10.44, 38.29], [-2.88, 7.43, 38.23], [-2.32, 6.86, 37.66], [-4.02, 10.93, 37.29], [-3.45, 10.37, 36.72], [-4.06, 7.35, 36.67], [-1.17, 8.81, 36.46], [-6.81, 10.03, 36.48], [-4.22, 5.49, 36.39], [-3.79, 4.61, 36.38], [-7.62, 9.5, 36.35], [-4.8, 7.25, 36.06], [-7.34, 6.83, 35.8], [-4.73, 9.66, 34.52], [-4.84, 12.48, 34.18], [-2.03, 9.93, 33.8], [-2.55, 7.95, 33.81], [-1.7, 7.53, 33.95], [-6.67, 4.85, 34.09], [-4.12, 5.65, 33.8], [-5.65, 12.56, 33.67], [-6.19, 7.7, 33.45], [-5.62, 7.58, 32.66], [-4.84, 4.59, 31.33], [-4.84, 3.75, 31.83], [-6.88, 9.16, 32.78], [-7.87, 6.36, 31.94], [-4.7, 6.64, 31.36], [-5.16, 9.94, 31.6], [-4.22, 10.0, 31.8], [-4.98, 7.1, 30.56], [-7.24, 10.03, 32.52], [-2.41, 8.31, 31.23]], "largest_force_eV_per_A": 0.031}, "notes_on_the_results": {"warnings": ["The joined cell has rearranged, moving an atom of H in BaO₂H₂ by 2.3 Å, and another search could end elsewhere.", "The crystals have begun to react or mix, and the values include that. These atoms have lost at least half of their shortest bonds to their own crystal, and are bonded to the other: 1 O of BaO₂H₂ (from H to Ge).", "Alone, the slab of BaO₂H₂ has rearranged, moving an atom of H by 3.8 Å. Its bare levels are that slab's, and the work is measured against it.", "The comparison with measurements had no search of the whole zone, and took every spin–orbit shift from r²SCAN, so it doesn't test how the edges of GeTe are found here."]}, "run_times": ["structure search with the learned potential PET-MAD and D3 (372 atoms): 1,908 s on 16 vCPUs (AMD EPYC).", "r²SCAN+rVV10 potentials and edges of a bulk crystal in our DFT code, 2 runs (2 to 40 atoms): 11 to 20 s each on 16 vCPUs (AMD EPYC).", "HSE06 band edges of a bulk crystal in our DFT code (2 atoms): 11 s on 16 vCPUs (AMD EPYC).", "HSE06 band edges of a bulk crystal in our DFT code (40 atoms): 34 s on 60 vCPUs (Intel Xeon).", "r²SCAN+rVV10 relaxation of a slab in our DFT code, 3 runs (132 to 372 atoms): 374 to 4,965 s each on 16 vCPUs (Intel Xeon).", "r²SCAN+rVV10 relaxation of a slab in our DFT code (372 atoms): 1,772 s on 60 vCPUs (Intel Xeon).", "r²SCAN+rVV10 single point of a slab in our DFT code (372 atoms): 1,083 s on 60 vCPUs (Intel Xeon).", "r²SCAN+rVV10 single point of a slab in our DFT code, 2 runs (132 to 240 atoms): 451 to 552 s each on 16 vCPUs (Intel Xeon).", "r²SCAN+rVV10 relaxation of a slab in our DFT code, with no result as it stopped with an error, 2 runs: 827 to 1,386 s each on 16 vCPUs (Intel Xeon).", "HSE06 band edges of GeTe, at listed points and over the zone, in our DFT code (2 atoms): 11 s on 16 vCPUs (AMD EPYC).", "HSE06 band edges of GeTe over the zone, without and with spin–orbit coupling, each started from r²SCAN, in our DFT code (2 atoms): 110 s on 16 vCPUs (Intel Xeon).", "HSE06 band edges of BaO₂H₂, at listed points and over the zone, in our DFT code (40 atoms): 31 s on 16 vCPUs (AMD EPYC)."]}